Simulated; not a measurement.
{"what": "One Ar atom of 15 eV hits bare amorphous Al₂O₃, along the normal, as an ion from a plasma would", "aimed_at": "a point 0.1 Å from the highest atom, which is O", "series": "Other records change one of the energy, the projectile, the angle, the aim and the surface.", "method": "Born–Oppenheimer dynamics on r²SCAN forces from plane-wave PAW DFT in VASP, at a cutoff of 400 eV, with the PAW files Al_GW, O_GW_new, H_GW and Ar_GW, the Γ point, Gaussian smearing of 0.08 eV and no dipole correction. Our script moved the atoms by velocity Verlet, with a varying time step. The slab was relaxed in r²SCAN, to forces of 0.03 eV/Å, and starts at rest, with no thermal or zero-point motion. The Ar arrives as a neutral atom with 15 eV far from the surface, and stands for an ion that has been neutralised on its way in. The atoms at the slab's back are on weak springs, with friction and a mass of at least 16 daltons, so that they take up the shock as a deep solid would. Atoms over 6.0 Å to the side of the first contact have a weaker friction, which takes up what would have spread sideways, unless the projectile has touched them or they're off their sites. Spin-polarised states are tried as atoms come loose. They're also tried every 70 steps while a bond is broken. If a trial's state is lower, and the atom or group that gains the moment is loose, that gets the difference back as motion, having been pulled back by too high a state. Otherwise the difference is lost. Whatever comes clear of the slab is taken out of the cell, and its energy is corrected for the rest of its way by calculating it and the slab apart. The run ends 60 fs after the last atom had 1 eV or was on its way out, or at a limit of time or steps. It goes on for up to 510 fs after the hardest collision while a halogen, or a projectile heavier than He, is driven in and most of the energy is potential, since it may then rebound. If a bond has changed, an atom other than H is over 2 Å from its place, or the slab has gained or lost an atom, it's then relaxed with its back held, which is a sudden quench.", "surface": "The slab was cut from a glass that the learned potential PET-MAD-S 1.6 quenched from the melt, and that r²SCAN+rVV10 relaxed to zero stress. Its lower part is held, and carries three split water molecules. That potential placed the water, and annealed the slab, and r²SCAN+rVV10 then chose among several forms. This is one patch of 1.1 nm² of one glass, whose sites differ from each other and from other patches'. For this impact it was repeated sideways, to 2 times the area. The cell is Al₇₂O₁₁₄H₁₂, over 222 Å², and 10.1 Å thick. Here only 60 atoms count as its back, and the rest are free.", "known_errors": "This is one trajectory, and no yield or mean. The first collision changes smoothly with the aim and the energy, but what leaves and what damage stays can change wholly with a shift of a few tenths of an Å, as a real surface's vibrations would bring. The surface is undamaged, where one under a plasma is soon disordered. The electrons stay in their ground state, so an ion's neutralisation energy and any heating of the electrons are left out. The usual cells' sizes and frictions were tested with the learned potential NEP89 and a ZBL repulsion, on 780 impacts of Ar at 25 to 75 eV on 13 surfaces, against cells of about 800 to 1,500 atoms, which for the amorphous ones were wider but no deeper. The projectile's fate was the same in 97%, and the energy that it kept differed by a mean 0.4% of the impact's. Where either cell lost an atom off its top, both lost as many in about 70%. The counts of broken bonds differed by 28% of their mean. This sort of impact hasn't been checked against measurements.", "doubts": ["Some of these results are doubtful; see the notes after them."], "depths": "Depths count down from the host's top, which is the highest atom of its own elements in the slab at rest, outside any loose molecule, and are negative above that. Bonds are judged by distance.", "first_atoms_near_the_line_of_flight_in_r²SCAN": [{"atom": "O", "depth_Å": 0.0, "off_the_line_by_Å": 0.1, "bonded_to": "2 Al", "its_shortest_bond_Å": 1.67, "Bader_charge_e": -1.61}, {"atom": "Al", "depth_Å": 0.49, "off_the_line_by_Å": 1.49, "bonded_to": "3 O", "its_shortest_bond_Å": 1.67, "Bader_charge_e": 2.43}, {"atom": "Al", "depth_Å": 0.93, "off_the_line_by_Å": 1.59, "bonded_to": "5 O", "its_shortest_bond_Å": 1.77, "Bader_charge_e": 2.51}, {"atom": "O", "depth_Å": 2.57, "off_the_line_by_Å": 1.07, "bonded_to": "3 Al", "its_shortest_bond_Å": 1.78, "Bader_charge_e": -1.66}], "outcome_in_r²SCAN": "The Ar is reflected, and keeps 0.15 eV (1.0% of its energy). Nothing else leaves within 376 fs. Once relaxed, atoms of the slab that have moved by over 1 Å: 1 Al and 3 O (the deepest began 2.6 Å beneath the host's top). The furthest move is 2.74 Å. Bonds between its remaining atoms that are broken: 3 Al–O. New ones: 6 Al–O (1.79 to 2.06 Å).", "the_trajectory_in_r²SCAN": {"fs": 376, "steps": 141, "the_projectile's_greatest_depth_Å": -0.46, "its_closest_approaches_Å": {"Al": 2.18, "O": 1.78}, "what_came_clear": [{"what": "Ar", "through": "the top", "clear_after_fs": 316, "kinetic_energy_far_away_eV": 0.15, "degrees_from_the_normal": 41, "turned_by_degrees": 139, "cost_of_the_rest_of_its_way_when_taken_out_eV": 0.03}], "greatest_kinetic_energy_of_one_of_the_slab's_atoms_eV": {"Al": {"in_the_trajectory": 1.63, "from_a_head-on_collision_of_two_free_atoms": 14.44}, "O": {"in_the_trajectory": 7.44, "from_a_head-on_collision_of_two_free_atoms": 12.25}}, "where_the_energy_is_at_the_end_eV": {"the_motion_of_all_that_left": 0.15, "the_motion_of_all_that_stayed": 3.69, "potential_energy": 5.43, "taken_up_by_friction": 6.35, "lost_by_the_total's_error": -0.63}, "some_steps": {"columns": ["fs", "the projectile's depth, Å", "its kinetic energy, eV", "its nearest atom, Å", "the slab's kinetic energy, eV", "the potential energy, eV"], "rows": [[1.3, -3.34, 15.01, "O 3.34", 0.0, -0.01], [8.9, -2.69, 14.85, "O 2.69", 0.0, 0.16], [16.7, -2.04, 13.08, "O 2.08", 0.11, 1.8], [23.8, -1.54, 7.33, "O 1.78", 2.25, 5.46], [27.8, -1.33, 4.1, "O 1.84", 5.33, 5.62], [56.1, -0.69, 0.32, "Al 2.27", 6.94, 7.82], [97.1, -0.46, 0.04, "O 2.76", 6.05, 8.94], [138.9, -0.65, 0.16, "Al 3.10", 5.03, 9.27], [180.9, -0.98, 0.2, "O 3.33", 5.97, 7.41], [222.9, -1.33, 0.21, "O 3.47", 5.6, 6.88], [264.9, -1.67, 0.2, "O 3.53", 4.88, 6.54], [306.9, -2.0, 0.18, "O 3.76", 4.3, 6.24], [348.9, null, null, null, 4.23, 5.46]]}}, "the_hardest_collision": {"about": "The step with the greatest force on the projectile, before anything had left. Its potential energy counts from the slab at rest and the projectile far away, and is a single point in each method on r²SCAN's structures.", "fs": 23.8, "depth_Å": -1.54, "nearest_atom": "O", "distance_Å": 1.78, "r²SCAN_force_eV_per_Å": 16.1, "the_projectile's_kinetic_energy_eV": 7.33, "potential_energy_eV": {"r²SCAN": 5.46, "r²SCAN+rVV10": 5.37, "PBEsol": 5.13, "RPBE": 5.79, "HSE06": 5.45}, "the_methods'_spread": "0.66 eV, which is 4% of the impact's energy"}, "afterwards": {"about": "The slab was relaxed in r²SCAN to forces of 0.07 eV/Å, which can leave a few tenths of an eV of strain. The lasting energy is that of this slab, and of each atom or group that was taken out, relaxed and at rest, over the untouched slab's and the free projectile's. The other methods' are single points on r²SCAN's structures.", "lasting_energy_eV (negative is downhill)": {"r²SCAN": 1.88, "r²SCAN+rVV10": 1.82, "PBEsol": 1.65, "RPBE": 1.95}, "methods_on_its_sign": "they agree", "starting_places_with_no_like_atom_within_1_Å": "1 Al and 3 O", "the_furthest_moves_of_over_1_Å": ["O from -0.10 -0.02 0.00 to -0.15 -0.03 -2.74", "O from -0.32 -1.02 -2.57 to -0.38 -2.42 -2.05", "Al from 1.49 0.15 -0.49 to 1.48 0.25 -1.93", "O from -0.17 -2.60 -0.64 to -0.87 -3.20 0.23"]}, "starting_structure": {"about": "36 atoms at and beneath the first contact, relaxed in r²SCAN. All places are in Cartesian Å, with x and y from the aim, and z from the host's top. The line of flight crosses x = y = 0 at z = 0.01.", "cell": [[10.29, 10.699, 0.0], [-10.437, 10.699, 0.0], [0.0, 0.0, 24.1]], "r²SCAN_gap_on_these_k-points_eV": 4.3, "atoms": ["O -0.10 -0.02 0.00", "Al 1.49 0.15 -0.49", "O 2.69 1.31 -0.54", "O -0.17 -2.60 -0.64", "O -0.27 4.82 -0.84", "Al -1.15 -1.11 -0.93", "Al -0.13 -4.22 -1.16", "O -2.77 -2.18 -1.18", "O 5.03 -0.13 -1.19", "O -2.42 0.24 -1.22", "O 2.20 -1.27 -1.27", "Al 4.21 1.54 -1.30", "O -2.58 3.04 -1.46", "Al 3.89 -1.45 -1.69", "Al -3.74 -0.78 -1.72", "O 1.50 -3.97 -1.85", "Al -1.07 3.80 -1.92", "Al 1.02 -2.23 -2.18", "Al -1.96 1.52 -2.23", "Al -2.94 -3.57 -2.24", "O -0.31 2.23 -2.26", "O 2.28 3.48 -2.51", "O -0.32 -1.02 -2.57", "O -1.27 -4.05 -2.64", "O 4.06 1.70 -3.13", "Al 1.22 2.22 -3.15", "O -3.66 -0.88 -3.44", "O 3.96 -1.19 -3.46", "O 1.62 0.53 -3.51", "O -2.58 1.57 -3.90", "Al 3.34 0.36 -4.00", "O 1.30 -2.23 -4.08", "Al 0.09 -0.81 -4.30", "O 1.11 2.77 -4.83", "O -1.58 -1.30 -4.96", "O 0.16 0.27 -5.71"]}, "notes_on_the_results": {"doubts": ["The total energy rose by up to 0.64 eV (4% of the impact's energy)."]}, "run_times": ["r²SCAN relaxation in VASP (198 atoms): 1,789 s on 32 vCPUs (AMD EPYC).", "single points of a free atom or molecule in VASP, in several spin states (r²SCAN) (1 atoms): 32 s on 16 vCPUs (AMD EPYC).", "a leg of a r²SCAN trajectory in VASP, 3 runs (199 atoms): 2,977 to 7,435 s each on 32 vCPUs (AMD EPYC, Intel Xeon).", "r²SCAN relaxation in VASP, after an impact (198 atoms): 3,360 s on 32 vCPUs (AMD EPYC).", "single points in VASP (r²SCAN, r²SCAN+rVV10, PBEsol, RPBE), 3 runs (198 to 199 atoms): 475 to 621 s each on 32 vCPUs (AMD EPYC, Intel Xeon).", "single points of a free atom or molecule in VASP, in several spin states (r²SCAN, r²SCAN+rVV10, PBEsol, RPBE) (1 atoms): 54 s on 16 vCPUs (AMD EPYC).", "r²SCAN single point in VASP, with Bader's charges by critic2 (198 atoms): 412 s on 32 vCPUs (AMD EPYC).", "single points in VASP (r²SCAN, HSE06), 2 runs (198 to 199 atoms): 1,418 to 1,505 s each on 32 vCPUs (AMD EPYC).", "single points of a free atom or molecule in VASP, in several spin states (r²SCAN, HSE06) (1 atoms): 52 s on 16 vCPUs (AMD EPYC)."]}